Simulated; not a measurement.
{"title": "Sn (adatom) + Ge (top layer) → Sn (top layer) + Ge (adatom), on Ge(001)-2×1", "sort": "incorporation of an adatom", "process": "epitaxy on Ge from the vapour, or its doping, pretreatment or contamination", "equation": "Sn (adatom) + Ge (top layer) → Sn (top layer) + Ge (adatom)", "surface": "Ge(001)-2×1: rows of dimers, eight to a cell. It is clean.", "series": [{"series": "incorporation of an adatom, as the dopant changes (crystal: Ge; face: (001)-2×1; cover: none)", "what_changes": "the dopant", "here": "Sn"}, {"series": "incorporation of an adatom, as the crystal changes (dopant: Sn; face: (001)-2×1; cover: none)", "what_changes": "the crystal", "here": "Ge"}], "method": {"slab": "The slab has 7 atomic layers, and was built at the bulk's r²SCAN+rVV10 lattice constants. Its lowest two layers are held, as is the underside's ending of H. The top's reconstruction and cover were chosen, and weren't tested against others. For this record DFT relaxed all but the 64 held atoms of the slab's 145 (SnGe₁₁₂H₃₂), in a periodic cell of 16.00 by 16.00 Å at 90° (2.56 nm²) that is 25 Å high.", "dft": "Plane-wave PAW DFT in our DFT code, with a cutoff of 510 eV (around which the plane waves fade out), the single k-point (0.25, 0.25), Gaussian smearing of 0.02 eV and a dipole correction. Structures were converged on r²SCAN+rVV10's own forces, to 0.03 eV/Å unless a doubt says otherwise, by our optimiser, in which a learned potential only chooses the next point. Each energy is then a single point with a search for lower electronic states, magnetic ones included. The values in HSE06-D3(BJ), rev-vdW-DF2 and RPBE are such single points on r²SCAN+rVV10's structures, and not those methods' own minima or saddles. RPBE has no dispersion term, so can put a state that dispersion binds, as it does a large adsorbed molecule, far too high.", "search": "Where a state's sites or forms were searched, that was done with the potential PET-MAD (PET-MAD-S 1.6, learned from r²SCAN without spin), with D3(BJ) added. DFT relaxed the lowest few, and its lowest is given, passing over any that were seen to have split or swapped atoms. A lower form may exist."}, "known_errors": ["This sort of energy hasn't been checked against measurements.", "On our structures, mostly of non-metals, VASP's single points repeated 133 of r²SCAN+rVV10's barriers to 0.008 eV on average (1% of their mean size), and 159 reaction energies to 0.012 eV (1%). A finer k-mesh moved such values by under 0.01 eV on average (under 1%), and by 0.17 eV at most.", "Energies are electronic ones, extrapolated to no smearing, with no zero-point, thermal or entropy terms and no spin–orbit coupling. They hold for this slab and coverage, and the slab's size wasn't varied for this case."], "values": [{"quantity": "incorporation energy", "definition": "The change in energy as an adatom of Sn and one Ge atom of the top layer swap roles, which is negative where that is favoured. Each adatom is in the lowest place that was found near the site, other than those in which it enters the lattice, which can be lower. No path between the two was calculated.", "eV": {"r²SCAN+rVV10": 0.12, "HSE06-D3(BJ)": 0.12, "rev-vdW-DF2": 0.13, "RPBE": 0.13}, "agreement": "The slab's 3 methods with dispersion agree on the sign, and span 0.01 eV, or 8% of r²SCAN+rVV10's value. RPBE, without dispersion, has the same sign as r²SCAN+rVV10."}], "states": {"about": "All of these are r²SCAN+rVV10's, unless a key names another method. An atom's number is its place in the cell, and a bonded neighbour is any atom within about 1.3 times the sum of the covalent radii, which at a saddle can be a mere contact. Bader's charges are left out where their basins were doubtful, and on a slab with covalent bonds between like atoms, where their signs can mislead. Löwdin's are on another scale, and are too positive by the electrons that their orbitals miss, as their mean shows. A slab's gap and edges are those of the whole thin slab at its k-points, surface states and underside included, so they aren't the material's own. Those points omit Γ, so they can overstate even the slab's gap, and serve only to compare states. The dipole is the whole cell's, and is positive where its positive end is on top.", "each": [{"state": "Sn as an adatom", "formula": "SnGe₁₁₂H₃₂", "forms_relaxed_by_dft": 6, "bonded_neighbours_Å": {"Sn145": "Ge12 2.68, Ge16 2.78, Ge28 2.83", "Ge11": "Ge27 2.51, Ge23 2.53, Ge12 2.58"}, "loewdin_charges_e": {"Sn145": 0.27, "Ge11": -0.08, "mean of all atoms": 0.03}, "gap_eV": {"r²SCAN+rVV10": 0.62, "HSE06-D3(BJ)": 0.95}, "band_edges_from_the_vacuum_eV": {"r²SCAN+rVV10": {"highest_filled": -4.95, "lowest_empty": -4.33}, "HSE06-D3(BJ)": {"highest_filled": -5.02, "lowest_empty": -4.07}}, "dipole_e_Å": -0.01, "positions_Å": "Ge11 8.60 8.01 15.79; Ge12 11.15 8.09 15.40; Ge16 11.31 11.91 15.48; Ge23 8.10 6.15 14.15; Ge27 8.06 9.80 14.12; Ge28 11.90 10.01 13.88; Sn145 12.83 9.84 16.54"}, {"state": "Sn in the top layer, and the Ge atom that it displaced as an adatom nearby", "formula": "SnGe₁₁₂H₃₂", "forms_relaxed_by_dft": 8, "bonded_neighbours_Å": {"Ge145": "Ge4 2.49, Ge32 2.57, Ge16 2.58", "Sn11": "Ge23 2.72, Ge27 2.73, Ge12 2.75"}, "loewdin_charges_e": {"Ge145": 0.07, "Sn11": 0.1, "mean of all atoms": 0.03}, "gap_eV": {"r²SCAN+rVV10": 0.64, "HSE06-D3(BJ)": 0.98}, "band_edges_from_the_vacuum_eV": {"r²SCAN+rVV10": {"highest_filled": -5.0, "lowest_empty": -4.37}, "HSE06-D3(BJ)": {"highest_filled": -5.08, "lowest_empty": -4.11}}, "dipole_e_Å": -0.06, "positions_Å": "Ge4 11.09 15.87 15.40; Sn11 8.55 8.01 16.01; Ge12 11.12 7.96 15.03; Ge16 11.29 12.13 15.49; Ge23 8.07 6.08 14.15; Ge27 8.07 9.92 14.13; Ge32 11.93 13.97 13.84; Ge145 12.65 14.16 16.30"}]}, "run_times": ["relaxations with the learned potential PET-MAD and D3(BJ), 2 runs (145 atoms): 142 to 454 s each on 8 vCPUs (AMD EPYC, Intel Xeon).", "r²SCAN+rVV10 relaxation in our DFT code, with the learned potential PET-MAD choosing the steps, 14 runs (145 atoms): 130 to 804 s each on 16 vCPUs (AMD EPYC, Intel Xeon).", "r²SCAN+rVV10 single point in our DFT code, with a search for lower electronic states, 14 runs (145 atoms): 216 to 1,110 s each on 16 vCPUs (AMD EPYC, Intel Xeon, Intel Xeon 6975P-C).", "rev-vdW-DF2 single point in our DFT code, with a search for lower electronic states, 2 runs (145 atoms): 170 to 183 s each on 16 vCPUs (AMD EPYC).", "RPBE single point in our DFT code, with a search for lower electronic states, 2 runs (145 atoms): 136 to 149 s each on 16 vCPUs (AMD EPYC, AMD EPYC 9R45).", "a run of our DFT code that needed more memory, 2 runs (145 atoms): 493 to 635 s each on 16 vCPUs (AMD EPYC).", "HSE06-D3(BJ) single point in our DFT code, with a search for lower electronic states (145 atoms): 1,492 s on 32 vCPUs (AMD EPYC 9755).", "HSE06-D3(BJ) single point in our DFT code, with a search for lower electronic states (145 atoms): 35 s on one H100."]}